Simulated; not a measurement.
{"subject": "a clean grain boundary", "material": "NiSi2 (fluorite)", "boundary": "Σ5 (310)[001] symmetric tilt boundary", "method": "Plane-wave PAW DFT in our DFT code, at 0 K, without vibrations or spin–orbit coupling. The cell is a periodic bicrystal of 84 atoms, with two equivalent boundaries about 12 Å apart. r²SCAN relaxed its atoms (to 0.01 eV/Å, from a shaken start in place of the program's test for saddles) and its third vector, with the other two held at r²SCAN's bulk lattice. The boundary's energy is the bicrystal's excess over the perfect crystal, on the same k-points in the plane. The work of separation is the energy to part one boundary into two faces in the same repeat, so it has no plastic work and no larger reconstruction. The faces are as the cut leaves them, and may keep part of the boundary. r²SCAN relaxed the faces on a coarser mesh, and their energy is on the bicrystal's. The values in PBEsol and RPBE are single points on r²SCAN's structures, scaled evenly to each method's own bulk volume. The bicrystal's mesh has 80 k-points, a Gaussian smearing of 0.15 eV is extrapolated to none, and the smooth cutoff's middle is 480 eV in r²SCAN, 450 eV in PBEsol and 450 eV in RPBE. The search for lower electronic states was on for these energies.", "search": "Potentials only proposed the structures. 4,698 trials, many with annealing, varied the grains' slide and the boundary's number of atoms, in repeats of up to 2 coincidence cells, at the crystal's own composition. Most ran on the learned potential NEP89, and the learned potential PET-MAD ranked the best. The first two searches, which were independent, did not end on the same energy. r²SCAN relaxed 5 candidates, and this is the lowest that ended soundly, or the simplest within 0.003 J/m² plus 0.7% of it. The cut is the weakest that the potential found among 68 flat and wavy ones, with the two weakest compared in r²SCAN.", "lab_check": "Our energies of conducting compounds' boundaries have no lab check, as we found no usable measurement.", "our_tests": "These are of samples from all our crystals. Of 62 boundaries searched again, about three times as long and from other seeds, 4 fell by 3 to 5% in energy and no other by over 1%. In 30, grains 1.7 times as thick changed the energy by 1.3% on average (at most 6.5%), and the excess volume by 0.03 Å (10% of its mean). Relaxing 13 again, with no symmetry and the program's own tolerances and test for saddles, left 12 within 0.5%, while one grain of the other transformed. On six, VASP's r²SCAN was within 3% of our DFT code's in the work of separation, and in the energy within 4%, or 0.003 J/m² for a twin of 0.02.", "doubts": ["Its work of separation is an upper bound, as a larger repeat or a further search may find a weaker cut."], "geometry": {"relation": "The upper grain is the lower one turned by 180° about the boundary's normal.", "disorientation_deg": 36.9, "lower_grain's_directions": {"x": "[001]", "y": "[1-30]"}, "r²SCAN_lattice_constants_A": [5.386, 5.386, 5.386], "in_series": ["symmetric tilt about [001], at 36.9° (the tilt angle, which is 0° on (100))", "the misorientation of the (310) twin, on other planes through [001], at 0.0° (the plane's inclination to (310))"]}, "boundary_energy_J_m2": {"r²SCAN": 0.841, "PBEsol": 0.838, "RPBE": 0.69}, "r²SCAN_form": {"about": "A bond joins unlike atoms within 2.92 Å, so any between like atoms go uncounted. An atom is disturbed if its nearest shells, of twelve or more atoms, lie, as a root mean square, over a tenth of the shortest bond from their places in either grain. A hole's radius is the distance from its middle to the nearest nucleus. Counts are for one boundary.", "excess_volume_A3_per_A2": 0.36, "repeat_in_coincidence_cells": 1, "repeat's_area_A2": 45.9, "the_boundary's_plane_is": "no mirror or glide plane", "disturbed_atoms_per_nm2": 56.7, "net_bonds_missing_per_nm2": 13.1, "bonds_cut_in_separation_per_nm2": 19.6, "shortest_distances_A": {"bicrystal": {"Ni–Ni": 2.43, "Ni–Si": 2.19, "Si–Si": 2.37}, "bulk": {"Ni–Ni": 3.81, "Ni–Si": 2.33, "Si–Si": 2.69}}, "roomiest_hole's_radius_A": {"bicrystal": 2.58, "bulk": 2.33}}, "r²SCAN_sites": {"about": "The 12 most disturbed of the boundary's unlike sites, and then the bulk's.", "columns": ["element", "height_over_the_boundary_A", "in_each_repeat", "bonds", "shortest_bond_A", "mean_bond_A", "voronoi_volume_A3", "bader_charge_e"], "rows": [["Si", -0.09, 1, 1, 2.19, 2.19, 16.1, 0.18], ["Ni", -0.18, 1, 6, 2.25, 2.47, 13.3, -0.31], ["Ni", 0.98, 1, 7, 2.27, 2.38, 13.3, -0.56], ["Ni", -0.88, 1, 7, 2.25, 2.35, 11.9, -0.68], ["Si", 1.16, 1, 3, 2.29, 2.33, 16.0, 0.33], ["Si", 1.1, 1, 4, 2.34, 2.38, 15.5, 0.32], ["Si", -0.2, 1, 5, 2.25, 2.51, 14.0, 0.33], ["Si", -0.97, 1, 3, 2.32, 2.33, 14.8, 0.29], ["Ni", 1.95, 1, 7, 2.19, 2.32, 11.7, -0.94], ["Si", 2.14, 1, 3, 2.26, 2.27, 14.0, 0.37], ["Si", -0.88, 1, 4, 2.35, 2.39, 14.8, 0.33], ["Si", 2.03, 1, 4, 2.25, 2.3, 13.8, 0.44], ["Ni", "bulk", null, 8, 2.33, 2.33, 11.0, -0.98], ["Si", "bulk", null, 4, 2.33, 2.33, 14.0, 0.49]]}, "r²SCAN_other_forms": [{"repeat_in_coincidence_cells": 2, "boundary_energy_J_m2": 0.935, "excess_volume_A3_per_A2": 0.36}, {"repeat_in_coincidence_cells": 2, "boundary_energy_J_m2": 0.961, "excess_volume_A3_per_A2": 0.32}], "r²SCAN_structure": {"about": "The relaxed bicrystal, in Cartesian Å. One boundary lies at z = 12.28, and the other at about 0.", "cell": [[5.386, 0.0, 0.0], [0.0, 8.516, 0.0], [0.0, 0.0, 24.56]], "atoms": ["Ni 2.83 5.17 0.98", "Si 1.49 0.48 1.10", "Si 3.96 0.62 1.16", "Ni 0.07 2.16 1.95", "Si 1.43 6.65 2.03", "Si 4.09 6.66 2.14", "Si 4.09 3.99 2.63", "Si 1.47 4.00 2.64", "Ni 2.78 8.31 3.02", "Ni 0.08 5.72 3.65", "Si 1.41 1.50 3.69", "Si 4.14 1.50 3.72", "Ni 2.77 3.21 4.50", "Si 1.41 7.42 4.58", "Si 4.14 7.43 4.63", "Si 1.43 4.87 5.32", "Si 4.11 4.88 5.32", "Ni 0.10 0.62 5.43", "Si 4.11 2.31 6.21", "Si 1.46 2.32 6.21", "Ni 2.76 6.56 6.27", "Ni 0.08 4.02 6.99", "Si 4.12 8.27 7.11", "Si 1.42 8.26 7.12", "Si 4.12 5.68 7.91", "Si 1.40 5.69 7.91", "Ni 2.80 1.43 7.92", "Si 1.44 3.15 8.69", "Si 4.14 3.16 8.71", "Ni 0.04 7.39 8.77", "Ni 2.77 4.81 9.56", "Si 1.42 0.57 9.60", "Si 4.08 0.61 9.80", "Ni 0.15 2.35 10.31", "Si 3.99 6.59 10.44", "Si 1.39 6.49 10.46", "Si 1.47 3.99 11.31", "Si 3.98 3.73 11.40", "Ni 2.56 8.16 11.40", "Si 1.25 1.49 12.08", "Ni 4.14 1.47 12.10", "Si 5.25 5.57 12.19", "Ni 2.56 3.34 13.26", "Si 3.90 8.03 13.38", "Si 1.43 7.89 13.44", "Ni 5.31 6.35 14.23", "Si 3.95 1.87 14.31", "Si 1.30 1.85 14.42", "Si 1.29 4.52 14.91", "Si 3.92 4.52 14.92", "Ni 2.61 0.20 15.30", "Ni 5.30 2.80 15.93", "Si 3.97 7.02 15.97", "Si 1.25 7.01 16.00", "Ni 2.61 5.31 16.78", "Si 3.98 1.10 16.87", "Si 1.24 1.08 16.91", "Si 3.95 3.64 17.60", "Si 1.27 3.64 17.60", "Ni 5.29 7.90 17.71", "Si 1.28 6.20 18.49", "Si 3.93 6.20 18.49", "Ni 2.63 1.96 18.55", "Ni 5.31 4.50 19.27", "Si 1.26 0.25 19.39", "Si 3.96 0.25 19.40", "Si 1.27 2.84 20.19", "Si 3.99 2.83 20.20", "Ni 2.58 7.08 20.20", "Si 3.94 5.36 20.97", "Si 1.25 5.36 20.99", "Ni 5.35 1.13 21.05", "Ni 2.61 3.70 21.84", "Si 3.97 7.94 21.88", "Si 1.31 7.91 22.08", "Ni 5.24 6.17 22.59", "Si 1.39 1.93 22.72", "Si 4.00 2.03 22.74", "Si 3.91 4.52 23.59", "Si 1.41 4.79 23.68", "Ni 2.83 0.36 23.68", "Si 4.14 7.03 24.36", "Ni 1.24 7.05 24.38", "Si 0.13 2.95 24.47"]}, "run_times": ["search for the boundary's low forms, on the learned potential NEP89 (in LAMMPS) and the learned potential PET-MAD, 5 runs: 561 to 1,566 s each on 16 vCPUs (AMD EPYC, Intel Xeon).", "r²SCAN relaxation of the bulk, in our DFT code (3 atoms): 19 s on 16 vCPUs (AMD EPYC).", "r²SCAN relaxation of one form of the boundary, with single points of it and of the perfect crystal, in our DFT code, 3 runs (84 atoms): 120 to 226 s each on 16 vCPUs (AMD EPYC).", "r²SCAN relaxation of one form of the boundary, with single points of it and of the perfect crystal, in our DFT code, 2 runs (168 atoms): 277 to 381 s each on 32 vCPUs (AMD EPYC).", "choice of the supercell (168 atoms): 2 s on 16 vCPUs (AMD EPYC).", "r²SCAN relaxation of the boundary's supercell, in our DFT code, 2 runs (168 atoms): 61 to 99 s each on 16 vCPUs (AMD EPYC).", "search for the weakest cut, on the learned potential PET-MAD (84 atoms): 98 s on 16 vCPUs (AMD EPYC).", "r²SCAN relaxation and single point of the cleaved cell, in our DFT code, 2 runs (84 atoms): 512 to 519 s each on 16 vCPUs (AMD EPYC).", "r²SCAN single points of the bicrystal and the perfect crystal, in our DFT code (84 atoms): 489 s on 16 vCPUs (AMD EPYC).", "PBEsol relaxation of the bulk, in our DFT code (3 atoms): 17 s on 16 vCPUs (AMD EPYC).", "PBEsol single points of the bicrystal and the perfect crystal, in our DFT code (84 atoms): 243 s on 16 vCPUs (AMD EPYC).", "PBEsol single point of the cleaved cell, in our DFT code (84 atoms): 194 s on 16 vCPUs (AMD EPYC).", "RPBE relaxation of the bulk, in our DFT code (3 atoms): 24 s on 16 vCPUs (AMD EPYC).", "RPBE single points of the bicrystal and the perfect crystal, in our DFT code (84 atoms): 182 s on 16 vCPUs (AMD EPYC).", "RPBE single point of the cleaved cell, in our DFT code (84 atoms): 263 s on 16 vCPUs (AMD EPYC).", "r²SCAN single points of the bicrystal and the perfect crystal, in our DFT code, 2 runs (168 atoms): 504 to 596 s each on 32 vCPUs (AMD EPYC)."]}